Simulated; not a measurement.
{"material": "amorphous Ge₂₁Sb₁₉Si₁₂Te₃₈.₄Se₉.₆", "family": "chalcogenide glasses", "design": {"Ge": 21, "As": 0, "Sb": 19, "Si": 12, "Ga": 0, "chalcogens": {"Te": 80, "Se": 20}}, "nominal_atomic_percent": {"Ge": 21, "Sb": 19, "Si": 12, "Te": 38.4, "Se": 9.6}, "method": "One small cell of this glass, which a learned potential quenched from the melt. r²SCAN-D3 in the DFT code relaxed the atoms without spin, in a cell whose volume the potential had set, and HSE06 was run on the result. A gap lies between a cell's highest filled and lowest empty levels at Γ. The gap without tail states leaves about four orbitals per hundred atoms out of each band. The formation energy is from the elements' crystals, with no correction. The quench is many orders of magnitude faster than any real melt's, and the glass has no hydrogen or pores, so a deposited film may be denser or lighter. This composition may crystallise or unmix when it is really melted. In tests r²SCAN-D3 lowered the potential's resting cells by 20 to 75 meV/atom, so the potential's structures are approximate.", "check_against_measurements": "None of these values has been checked against measurements.", "atoms_in_the_cell": {"Ge": 17, "Sb": 16, "Se": 8, "Si": 10, "Te": 32}, "shows_crystalline_order": false, "formation_energy_ev_per_atom": 0.009, "r2scan_gap_ev": 0.681, "r2scan_gap_without_tail_states_ev": 1.12, "hse06_gap_ev": 0.951, "hse06_gap_without_tail_states_ev": 1.418, "relaxation": {"converged": true, "steps": 15, "energy_change_ev": -1.95, "largest_force_left_ev_per_angstrom": 0.035}, "structure_from_the_learned_potential": {"cubic_cell_side_angstrom": 13.919, "positions_angstrom": {"Ge": [[0.326, 9.868, 9.921], [3.617, 3.27, 5.226], [6.801, 3.636, 7.543], [8.649, 2.521, 0.186], [3.413, 8.499, 7.864], [10.859, 3.763, 5.607], [8.405, 10.703, 6.798], [4.447, 13.434, 3.057], [0.166, 10.572, 7.604], [7.99, 11.55, 0.695], [10.945, 1.185, 10.947], [13.23, 7.318, 6.365], [10.335, 9.845, 12.144], [2.633, 9.086, 10.093], [2.818, 3.584, 11.958], [8.705, 3.663, 4.202], [7.573, 9.172, 1.426]], "Sb": [[6.012, 9.497, 7.793], [2.819, 7.597, 12.289], [4.984, 4.878, 3.551], [8.758, 2.676, 9.166], [3.689, 2.598, 9.571], [12.143, 0.171, 7.408], [7.898, 4.542, 11.227], [6.584, 8.616, 10.566], [5.335, 1.635, 6.501], [2.939, 5.468, 1.558], [13.567, 11.957, 11.486], [10.963, 4.361, 8.278], [9.229, 0.229, 4.814], [4.554, 5.277, 13.119], [10.802, 5.974, 0.84], [0.083, 4.318, 3.898]], "Se": [[2.112, 13.532, 6.24], [0.999, 8.189, 4.806], [4.613, 6.965, 5.088], [10.176, 1.265, 1.698], [8.255, 12.171, 3.295], [2.7, 1.737, 13.493], [12.543, 0.788, 12.891], [8.917, 0.277, 12.393]], "Si": [[3.732, 6.257, 7.081], [0.54, 12.917, 7.796], [1.987, 3.044, 1.284], [10.663, 13.843, 13.837], [0.321, 6.819, 12.256], [12.204, 9.599, 6.51], [1.935, 9.609, 6.345], [3.749, 10.606, 1.227], [2.841, 11.53, 5.322], [9.204, 10.489, 4.518]], "Te": [[1.848, 10.0, 13.587], [7.971, 10.924, 11.392], [5.209, 12.545, 0.532], [8.103, 4.885, 1.904], [13.23, 7.641, 0.492], [0.284, 4.343, 11.762], [8.343, 13.267, 7.361], [5.156, 5.208, 9.038], [10.284, 9.402, 8.106], [10.471, 4.069, 12.553], [6.806, 1.628, 4.046], [1.424, 13.633, 10.058], [13.399, 3.5, 1.259], [11.298, 12.542, 9.855], [8.765, 6.855, 9.873], [11.711, 6.053, 4.399], [5.861, 1.432, 10.728], [5.303, 11.552, 4.959], [8.496, 8.244, 3.711], [12.622, 2.003, 4.827], [7.825, 5.407, 5.975], [11.718, 10.755, 4.327], [2.317, 1.736, 3.465], [12.929, 2.422, 8.941], [2.077, 11.7, 2.886], [1.875, 4.562, 6.803], [4.112, 11.035, 11.059], [8.899, 7.792, 13.496], [5.034, 8.518, 1.697], [10.912, 11.389, 0.522], [12.744, 7.786, 10.392], [5.066, 11.959, 8.651]]}}, "structure_relaxed_by_dft": {"cubic_cell_side_angstrom": 13.919, "positions_angstrom": {"Ge": [[0.318, 9.828, 9.987], [3.527, 2.993, 5.375], [6.887, 3.567, 7.726], [8.654, 2.579, 0.171], [3.396, 8.3, 8.015], [10.858, 3.726, 5.434], [8.291, 10.83, 7.005], [4.591, 13.337, 3.31], [0.167, 10.462, 7.65], [8.022, 11.844, 0.459], [11.056, 1.253, 10.931], [13.216, 7.246, 6.389], [10.343, 9.666, 12.154], [2.604, 8.936, 10.278], [2.702, 3.504, 11.909], [8.586, 3.97, 4.348], [7.579, 9.486, 1.474]], "Sb": [[6.043, 8.981, 7.982], [2.71, 7.653, 12.605], [4.817, 4.657, 3.676], [8.758, 2.714, 9.431], [3.272, 2.571, 9.419], [12.236, 0.175, 7.343], [8.014, 4.728, 11.411], [6.477, 8.599, 10.863], [5.766, 1.212, 6.895], [3.04, 5.463, 1.52], [13.52, 11.977, 11.499], [10.775, 4.349, 8.06], [9.318, 0.368, 4.717], [4.392, 5.282, 12.861], [10.828, 6.128, 0.852], [0.189, 4.349, 3.765]], "Se": [[2.223, 13.387, 6.238], [1.056, 8.14, 4.829], [4.605, 6.765, 5.181], [10.179, 1.299, 1.653], [8.292, 12.287, 3.396], [2.686, 1.704, 13.505], [12.612, 0.813, 12.865], [9.009, 0.326, 12.318]], "Si": [[3.487, 6.116, 7.057], [0.587, 12.815, 7.743], [1.984, 3.105, 1.245], [10.714, 13.874, 13.781], [0.304, 6.739, 12.103], [12.231, 9.513, 6.473], [1.971, 9.458, 6.454], [3.652, 10.743, 1.101], [3.01, 11.311, 5.451], [9.281, 10.696, 4.752]], "Te": [[1.549, 10.625, 13.697], [7.966, 10.953, 11.515], [5.225, 12.67, 0.679], [8.143, 4.876, 1.986], [13.027, 7.812, 0.129], [0.216, 4.257, 11.599], [8.405, 13.794, 7.358], [4.962, 4.979, 8.95], [10.267, 9.485, 8.066], [10.565, 4.24, 12.547], [6.962, 1.864, 4.111], [1.507, 13.45, 10.005], [13.401, 3.56, 1.137], [11.269, 12.696, 9.699], [8.738, 6.95, 9.907], [11.742, 6.02, 4.349], [5.552, 1.088, 9.932], [5.45, 11.301, 5.008], [8.501, 8.511, 3.745], [12.741, 2.058, 4.675], [7.938, 5.555, 6.344], [11.78, 11.043, 4.504], [2.189, 1.723, 3.4], [12.903, 2.514, 8.745], [2.236, 11.76, 3.042], [1.645, 4.439, 6.787], [4.207, 10.894, 11.037], [8.783, 7.847, 13.606], [5.053, 8.644, 1.401], [11.049, 11.396, 0.398], [13.075, 7.5, 9.985], [4.975, 11.556, 8.436]]}}, "run_times": ["a learned potential's quench at 0.5 K/ps in LAMMPS, 4 melts to a run, 4 runs (399 to 401 atoms): 6,908 to 7,629 s each on 4 vCPUs (AMD EPYC).", "a learned potential's quench of 6 small cells in LAMMPS (82 atoms): 263 s on 4 vCPUs (AMD EPYC).", "r²SCAN-D3 relaxation, 6 runs (78 to 83 atoms): 110 to 434 s each on 16 vCPUs (AMD EPYC, Intel Xeon).", "r²SCAN-D3 single point, 6 runs (78 to 83 atoms): 10 to 33 s each on 16 vCPUs (AMD EPYC, Intel Xeon).", "HSE06 single point, 6 runs (78 to 83 atoms): 27 to 58 s each on 16 vCPUs (AMD EPYC, Intel Xeon)."]}